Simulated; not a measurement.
{"material": "Fd-3m LaPt₂(111) on P-3m1 BaMg₂Bi₂(0001)", "family": "metals on semiconductors and insulators", "design": {"substrate": "BaMg2Bi2", "film": "LaPt2", "fit": 1}, "method": "One abrupt interface between two stoichiometric slabs in vacuum, at 0 K, with the film strained to the substrate. Indices are on the axes of each space group's standard setting. Each crystal was relaxed beforehand in r²SCAN+rVV10 in VASP. The learned potential PET-MAD ranked its faces and endings, and with D3 chose the arrangement, and but for magnetic metals and some other magnets set the film's thinning and inner displacements and each slab's far face, which DFT holds as they are. r²SCAN+rVV10 in our DFT code (PAW, 480 eV, dipole correction) relaxed up to 6 Å on each side of the interface, and the same atoms of each slab alone, for up to three pairs of endings. The values are those of the pair with the highest work of separation less the cost of its two cuts, which is the potential's less what the bare slabs gain in DFT. Band edges are those of the unstrained bulk crystals in HSE06, plus any spin–orbit shift, lined up by the atoms' potentials in each slab's middle, and followed to the interface along any field there. The spin–orbit shifts of BaMg₂Bi₂ are HSE06's own, on that build. They're how far the whole zone's edges move, against the mean potential, when the coupling is turned on.", "check_against_measurements": {"summary": "The barriers were compared with published measurements on 249 pairs, whatever face was measured and with a pair's two barriers related by its measured gap, and were 0.45 eV off for electrons and 0.53 for holes (root mean square), with the largest misses on wide gaps. Their differences between two substrates under one metal beat predicting none, though for electrons only narrowly without the gaps of over 5 eV, but those between two metals on one substrate didn't: they were 0.44 eV off against 0.38, though 70% of those measured at 0.2 eV or more had the right sign. The works were compared with those of 62 pairs, mostly from liquid drops on ceramics or glass and then raised by 28% (the median by which the solid metals' calculated surface energies exceed their liquids' measured surface tensions), and were 0.76 J/m² too high on average, most of all on nitrides, SiC and diamond, and their differences were worse than predicting none (1.04 against 0.54 J/m²). The dipole is unchecked. Where two metals' barriers were calculated to differ by 0.65 eV or more, the measured difference was typically a third of that, so a ranking of metals is the calculation's, and may not hold in real contacts. The 25 electron barriers that were calculated at 0.6 eV or less, with 1.5 eV or more for holes, were 0.5 eV too low on average. About a fifth of the library was added after this comparison: most of its magnets, ordered alloys and semimetals, every crystal of over 24 atoms, and those with Pr, Nd or a noble gas. Eleven electron barriers with those metals, seven of them Cr's, were then 0.77 eV off, or 0.43 without Cr on BN, which was 2.2 eV too low. Three more were stopped unfinished.", "properties": {"electron barrier": {"bar": "missed, with an error in a change of substrate of 0.63 eV, against a bar of 0.40 and 1.31 for predicting no change", "least_change_taken_as_resolved": "0.65 eV"}, "hole barrier": {"bar": "missed, with an error in a change of substrate of 0.80 eV, against a bar of 0.40 and 1.71 for predicting no change", "least_change_taken_as_resolved": "0.8 eV"}}, "failed": {"a barrier's change between two metals on one substrate": "an error of 0.44 eV, against a bar of 0.40 and 0.38 for predicting no change", "work of separation": "an error in a change of 1.04 J/m², against a bar of 0.45 and 0.54 for predicting no change"}}, "known_limit": "Against measurements of liquid metals on crystals with a gap, this method's works of separation did worse than predicting no change. They are those of ideal, clean faces, and can be many times the measured ones, above all on diamond, SiC and nitrides.", "warnings": ["Nothing tests how far the two crystals would react in time, or whether this interface could be grown. Other faces, endings or oxygen contents can give very different values."], "caution": "Some of these results are doubtful; see the notes after them.", "substrate": {"formula": "BaMg2Bi2", "space_group": "P-3m1", "lattice_lengths_A": [4.86, 4.86, 8.248], "face": "(0001)", "cells_in_the_ending": 1, "outer_planes_before_relaxing": "Mg, Bi at 0.9 Å", "on_the_relaxed_bare_face": "each element's outermost atom lies at a depth of 0.0 Å for Mg, 0.6 Å for Bi and 2.9 Å for Ba", "hse06_gap_eV": 0.49, "r2scan_rvv10_gap_without_spin_orbit_coupling_eV": 1.05, "spin_orbit_coupling_included": true, "bare_ionisation_energy_eV": 3.51, "bare_electron_affinity_eV": 3.02}, "film": {"formula": "LaPt2", "space_group": "Fd-3m", "lattice_lengths_A": [7.801, 7.801, 7.801], "face": "(111)", "cells_in_the_ending": 1, "outer_planes_before_relaxing": "La, Pt₃ at 1.7 Å", "on_the_relaxed_bare_face": "each element's outermost atom lies at a depth of 0.0 Å for La and 2.2 Å for Pt", "note": "The lattice lengths are the unstrained crystal's, and the bare levels the strained film's.", "bare_work_function_eV": 2.51}, "fit": "3 cells of LaPt₂(111) on 4 of BaMg₂Bi₂(0001), with [11-2] along [11-20], in 81.8 Å² and 114 atoms; the film is strained by +1.8% and +1.8% in the plane and −1.4% along its normal", "values": {"electron_barrier_eV": 0.56, "hole_barrier_eV": -0.07, "work_of_separation_J_per_m2": 1.98, "shortest_distance_across_A": 2.62, "interface_dipole_eV": -1.07}, "standard_errors": {"work_of_separation_J_per_m2": 0.04, "electron_barrier_eV": 0.11, "hole_barrier_eV": 0.11, "interface_dipole_eV": 0.55}, "definitions": {"electron_barrier_eV": "The substrate's conduction edge less the Fermi level.", "hole_barrier_eV": "The Fermi level less the substrate's valence edge.", "work_of_separation_J_per_m2": "The energy to part the interface into two relaxed slabs, with the film still strained.", "shortest_distance_across_A": "The shortest distance between an atom of the substrate and one of the film.", "interface_dipole_eV": "How far joining raises the film's levels against the substrate's, from where a common vacuum level puts them.", "standard_errors": "Rough allowances for tied endings, a field in a slab, charge in r²SCAN's bands or a semimetal's gap on the k-mesh. They aren't statistical, and leave out the method's own error."}, "search": ["the learned potential PET-MAD, with D3's dispersion, relaxed 30 placings of 3 pairs of endings, and has a work of separation of 2.09 J/m² for this one", "BaMg₂Bi₂ ends, before relaxing and in one cell of its face, in Mg, Bi at 0.9 Å", "LaPt₂ ends, before relaxing and in one cell of its face, in La, Pt₃ at 1.7 Å"], "other_endings": ["in the same DFT with LaPt₂ ending in Pt, La at 0.6 Å, Pt₃ at 2.3 Å, which ranks 0.08 J/m² behind: electron barrier 0.40 eV, hole barrier 0.09 eV, dipole +0.03 eV and work of separation 1.89 J/m², with a bare work function of 3.44 eV for LaPt₂ and Pt–Mg nearest across (its joined cell's furthest atom, of Mg, moved 3.53 Å; less sure, for a rearranged joined cell and a rearranged bare slab)", "in the same DFT with LaPt₂ ending in La, Pt at 0.6 Å, La at 1.1 Å, Pt₃ at 2.8 Å, which ranks 0.37 J/m² behind: electron barrier 0.28 eV, hole barrier 0.20 eV, dipole −0.28 eV and work of separation 1.64 J/m², with a bare work function of 3.02 eV for LaPt₂ and Pt–Mg nearest across (its joined cell's furthest atom, of La, moved 2.52 Å; less sure, for a rearranged joined cell and a rearranged bare slab)", "another pair of endings ties with the first, in this ranking or in the potential's alone, so its values could have come first"], "bonding": "shortest distance across 2.62 Å (Pt–Mg, the film's atom first); contacts within 1.17 times their covalent radii and 0.7 Å of both atoms' shortest: Pt–Mg 13.4 per nm² at 2.62–3.08 Å, La–Bi 9.8 per nm² at 3.19–3.83 Å", "structure": {"cell_A": [[9.721, 0.0, 0.0], [-4.86, 8.419, 0.0], [0.0, 0.0, 50.4]], "symbols": "Mg Bi Ba Bi Mg Mg Bi Ba Bi Mg Mg Bi Ba Bi Mg Mg Bi Ba Bi Mg Mg Bi Ba Bi Mg Mg Bi Ba Bi Mg Mg Bi Ba Bi Mg Mg Bi Ba Bi Mg Mg Bi Ba Bi Mg Mg Bi Ba Bi Mg Mg Bi Ba Bi Mg Mg Bi Ba Bi Mg Pt La Pt Pt Pt La Pt La Pt Pt Pt La Pt La Pt Pt Pt La Pt La Pt Pt Pt La Pt La Pt Pt Pt La Pt La Pt Pt Pt La Pt La Pt Pt Pt La Pt La Pt Pt Pt La Pt La Pt Pt Pt La", "substrate_atoms": 60, "positions_from_the_learned_potential_A": [[2.43, 1.41, 6.92], [-0.0, 2.81, 7.47], [0.0, 0.0, 9.77], [2.43, 1.4, 11.98], [0.0, 2.81, 12.91], [2.43, 1.4, 14.92], [0.0, 2.81, 15.86], [0.0, 0.0, 18.04], [2.43, 1.4, 20.23], [0.0, 2.81, 21.16], [2.43, 1.4, 23.17], [0.0, 2.81, 24.1], [0.0, 0.01, 26.3], [2.59, 1.27, 28.76], [-4.15, 7.66, 30.25], [-0.0, 5.61, 6.92], [-2.43, 7.02, 7.47], [-2.43, 4.21, 9.77], [0.0, 5.61, 11.98], [-2.43, 7.02, 12.91], [0.0, 5.61, 14.92], [-2.43, 7.02, 15.86], [-2.43, 4.21, 18.04], [0.0, 5.61, 20.23], [-2.43, 7.02, 21.16], [0.0, 5.61, 23.17], [-2.43, 7.02, 24.1], [7.28, 4.21, 26.28], [0.03, 5.56, 28.39], [-1.14, 7.28, 30.27], [7.29, 1.41, 6.92], [4.86, 2.81, 7.47], [4.86, 0.0, 9.77], [7.29, 1.4, 11.98], [4.86, 2.81, 12.91], [7.29, 1.4, 14.92], [4.86, 2.81, 15.86], [4.86, 0.0, 18.04], [7.29, 1.4, 20.23], [4.86, 2.81, 21.16], [7.29, 1.4, 23.17], [4.86, 2.81, 24.1], [0.03, 8.41, 26.34], [7.34, 1.41, 28.47], [5.22, 1.49, 30.34], [4.86, 5.61, 6.92], [2.43, 7.02, 7.47], [2.43, 4.21, 9.77], [4.86, 5.61, 11.98], [2.43, 7.02, 12.91], [4.86, 5.61, 14.92], [2.43, 7.02, 15.86], [2.43, 4.21, 18.04], [4.86, 5.61, 20.23], [2.43, 7.02, 21.16], [4.86, 5.61, 23.17], [2.43, 7.02, 24.1], [2.43, 4.19, 26.27], [4.77, 5.65, 28.38], [3.4, 3.91, 30.17], [5.38, 1.51, 43.48], [-1.11, 7.12, 43.15], [1.33, 2.91, 41.3], [3.75, 1.49, 41.3], [1.31, 0.1, 41.3], [-1.12, 7.11, 39.67], [2.13, 1.5, 39.12], [5.36, 1.5, 38.59], [2.94, 0.09, 36.93], [0.5, 7.11, 36.92], [2.94, 2.9, 36.92], [5.1, 1.51, 35.16], [-1.11, 7.14, 34.68], [2.32, 1.43, 32.6], [-0.3, 5.62, 32.45], [-2.7, 6.94, 32.38], [-0.01, 8.32, 32.4], [0.07, 2.8, 30.0], [0.52, 4.32, 43.48], [8.61, 1.5, 43.15], [6.19, 5.71, 41.3], [-1.12, 4.29, 41.3], [6.17, 2.91, 41.3], [8.6, 1.5, 39.67], [6.99, 4.3, 39.12], [0.5, 4.3, 38.59], [7.8, 2.9, 36.93], [0.5, 1.5, 36.92], [-1.92, 5.7, 36.92], [0.72, 4.01, 35.2], [8.51, 1.44, 34.73], [7.0, 4.36, 34.29], [9.31, 0.19, 32.4], [6.97, 1.62, 32.5], [-0.38, 2.98, 32.67], [6.8, 4.44, 30.76], [5.38, 7.13, 43.48], [3.75, 4.31, 43.15], [6.19, 0.1, 41.3], [3.75, 7.1, 41.3], [1.31, 5.72, 41.3], [3.74, 4.3, 39.67], [2.13, 7.11, 39.12], [5.36, 7.11, 38.59], [2.94, 5.71, 36.93], [5.36, 4.3, 36.92], [7.8, 0.09, 36.92], [-4.19, 7.46, 35.13], [3.78, 4.35, 34.68], [2.14, 7.08, 34.21], [4.7, 3.13, 32.38], [2.11, 4.4, 32.38], [4.48, 5.86, 32.43], [2.26, 7.08, 30.58]], "relaxed_positions_A": [[2.43, 1.41, 6.92], [-0.0, 2.81, 7.47], [0.0, 0.0, 9.77], [2.43, 1.4, 11.98], [0.0, 2.81, 12.91], [2.43, 1.4, 14.92], [0.0, 2.81, 15.86], [0.0, 0.0, 18.04], [2.43, 1.4, 20.23], [0.0, 2.81, 21.16], [2.43, 1.4, 23.17], [0.0, 2.81, 24.1], [-0.0, 0.01, 26.28], [2.56, 1.28, 28.67], [-4.14, 7.7, 30.24], [-0.0, 5.61, 6.92], [-2.43, 7.02, 7.47], [-2.43, 4.21, 9.77], [0.0, 5.61, 11.98], [-2.43, 7.02, 12.91], [0.0, 5.61, 14.92], [-2.43, 7.02, 15.86], [-2.43, 4.21, 18.04], [0.0, 5.61, 20.23], [-2.43, 7.02, 21.16], [0.0, 5.61, 23.17], [-2.43, 7.02, 24.1], [7.26, 4.22, 26.28], [0.02, 5.54, 28.41], [-1.16, 7.34, 30.22], [7.29, 1.41, 6.92], [4.86, 2.81, 7.47], [4.86, 0.0, 9.77], [7.29, 1.4, 11.98], [4.86, 2.81, 12.91], [7.29, 1.4, 14.92], [4.86, 2.81, 15.86], [4.86, 0.0, 18.04], [7.29, 1.4, 20.23], [4.86, 2.81, 21.16], [7.29, 1.4, 23.17], [4.86, 2.81, 24.1], [0.04, 8.41, 26.31], [7.35, 1.42, 28.5], [5.19, 1.49, 30.35], [4.86, 5.61, 6.92], [2.43, 7.02, 7.47], [2.43, 4.21, 9.77], [4.86, 5.61, 11.98], [2.43, 7.02, 12.91], [4.86, 5.61, 14.92], [2.43, 7.02, 15.86], [2.43, 4.21, 18.04], [4.86, 5.61, 20.23], [2.43, 7.02, 21.16], [4.86, 5.61, 23.17], [2.43, 7.02, 24.1], [2.42, 4.2, 26.25], [4.74, 5.67, 28.39], [3.38, 3.85, 30.13], [5.41, 1.52, 43.48], [-1.08, 7.12, 43.15], [1.36, 2.92, 41.3], [3.78, 1.49, 41.3], [1.34, 0.11, 41.3], [-1.09, 7.12, 39.67], [2.16, 1.5, 39.12], [5.4, 1.5, 38.59], [2.97, 0.1, 36.93], [0.53, 7.12, 36.92], [2.97, 2.9, 36.92], [5.16, 1.51, 35.17], [-1.11, 7.16, 34.69], [2.33, 1.45, 32.75], [-0.31, 5.64, 32.49], [-2.68, 6.97, 32.37], [-0.02, 8.31, 32.4], [0.1, 2.78, 30.04], [0.55, 4.33, 43.48], [8.64, 1.51, 43.15], [6.22, 5.72, 41.3], [-1.08, 4.3, 41.3], [6.2, 2.92, 41.3], [8.63, 1.51, 39.67], [7.02, 4.31, 39.12], [0.53, 4.31, 38.59], [7.83, 2.91, 36.93], [0.53, 1.5, 36.92], [-1.89, 5.71, 36.92], [0.71, 4.06, 35.22], [8.6, 1.43, 34.73], [7.02, 4.36, 34.29], [9.32, 0.21, 32.42], [6.95, 1.63, 32.57], [-0.42, 3.01, 32.67], [6.8, 4.45, 30.78], [5.41, 7.13, 43.48], [3.78, 4.32, 43.15], [6.22, 0.11, 41.3], [3.78, 7.11, 41.3], [1.34, 5.72, 41.3], [3.77, 4.31, 39.67], [2.16, 7.12, 39.12], [5.4, 7.12, 38.59], [2.97, 5.71, 36.93], [5.39, 4.31, 36.92], [7.83, 0.1, 36.92], [-4.2, 7.38, 35.15], [3.8, 4.32, 34.69], [2.14, 7.09, 34.23], [4.68, 3.17, 32.35], [2.13, 4.43, 32.4], [4.48, 5.9, 32.48], [2.25, 7.05, 30.59]], "largest_force_eV_per_A": 0.032}, "notes_on_the_results": {"warnings": ["A negative barrier's size isn't reliable, since the edges were corrected after the charge had settled, and the k-mesh misses the band's extremum. It means that there is little or no barrier, and that the other is about the gap.", "The joined cell has rearranged, moving an atom of Mg in BaMg₂Bi₂ by 3.7 Å and an atom of La in LaPt₂ by 2.5 Å, and another search could end elsewhere.", "The crystals have begun to react or mix, and the values include that. These atoms have lost at least half of their shortest bonds to their own crystal, and are bonded to the other: 2 Bi of BaMg₂Bi₂ (from Mg to La).", "Alone, the slab of LaPt₂ has rearranged, moving an atom of La by 3.3 Å. Its bare levels are that slab's, and the work is measured against it.", "The comparison with measurements had no search of the whole zone, and took every spin–orbit shift from r²SCAN, so it doesn't test how the edges of BaMg₂Bi₂ are found here."]}, "run_times": ["structure search with the learned potential PET-MAD and D3 (114 atoms): 255 s on 16 vCPUs (AMD EPYC).", "r²SCAN+rVV10 potentials and edges of a bulk crystal in our DFT code (5 atoms): 4 s on 16 vCPUs (AMD EPYC).", "HSE06 band edges of a bulk crystal in our DFT code (5 atoms): 9 s on 16 vCPUs (AMD EPYC).", "r²SCAN+rVV10 relaxation of a slab in our DFT code, 5 runs (54 to 114 atoms): 70 to 527 s each on 16 vCPUs (AMD EPYC, Intel Xeon).", "r²SCAN+rVV10 single point of a slab in our DFT code, 5 runs (54 to 114 atoms): 74 to 807 s each on 16 vCPUs (Intel Xeon).", "r²SCAN+rVV10 relaxation of a slab in our DFT code, 2 runs (54 to 114 atoms): 200 to 2,850 s each on 16 vCPUs (Intel Xeon).", "r²SCAN+rVV10 single point of a slab in our DFT code (114 atoms): 785 s on 60 vCPUs (AMD EPYC).", "r²SCAN+rVV10 single point of a slab in our DFT code (54 atoms): 325 s on 16 vCPUs (Intel Xeon).", "HSE06 band edges of BaMg₂Bi₂, at listed points and over the zone, in our DFT code (5 atoms): 14 s on 16 vCPUs (Intel Xeon).", "HSE06 band edges of BaMg₂Bi₂ over the zone, without and with spin–orbit coupling, each started from r²SCAN, in our DFT code (5 atoms): 392 s on 16 vCPUs (Intel Xeon)."]}